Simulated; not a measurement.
{"material": "One layer of BN on one polar layer of CuInP₂Se₆, in both of its polarities", "series": ["One layer of a semiconductor on one of CuInP₂Se₆: the semiconductor, and with it the polar layer's strain changes", "One layer of BN on one polar layer: the polar layer, and with it that layer's strain changes"], "method": "Plane-wave PAW DFT in VASP, with static nuclei and a dipole correction, for a free-standing stack. It's relaxed in r²SCAN+rVV10 at 600 eV and 6×6 k-points, and again in each of rev-vdW-DF2 and optB86b-vdW, on that method's own lattice. The cell has √7×√7 of the semiconductor, on its own lattice, over 1×1 of the polar layer, which is strained to fit it. Their lattices are 19° apart. HSE06-D3(BJ) gives single points on the r²SCAN+rVV10 structures, at 450 eV and 3×3 k-points. Levels are generalised Kohn–Sham ones, on the mesh and the lines of symmetry, or for HSE06 on its mesh and at the main method's edges and valleys. Spin–orbit coupling is left out unless it's named, and starts with spin were tried in r²SCAN+rVV10. Each layer's type of structure is assumed, and it may never have been made in that form. In each polarity, every registry in which the layers share a threefold axis was roughly relaxed in rev-vdW-DF2, with the semiconductor as it is and turned by 60°, and all methods take the lowest. No lower symmetry was tried. The FFT grids are set by hand, so that compared runs share them, and VASP warns wherever one is under its accurate size.", "definitions": "The binding energy is against the layers alone on the same lattice, per area of one interface, and a spacing is between the facing planes of atoms. The potential's step is the electrostatic potential in the vacuum above less that below, and so is positive where the dipole points up. An electron's vacuum level is that much higher below than above. The polarisation is the dipole per area, which is ε₀ times the step. The moved electrons are those that cross the middle of a gap as the layers are put together. A layer's edge is its highest filled or lowest empty state that lies mostly on its atoms, and is null if under 70% of that state does, if it may be a nearly free state, if the filled and empty bands cross, or if none was among the calculated bands.", "known_errors": ["These junctions weren't checked against measurements. The polar layer's strain moves its band edges, and a real junction would have a moiré in its place.", "These methods' gaps, HSE06's included, are usually under a free layer's quasiparticle gap, so they can close the gap, and move charge across it, where a real junction wouldn't."], "doubts": ["HSE06-D3(BJ)'s energy between the polarities is probably too large. In the first four junctions with Cu it was about twice r²SCAN+rVV10's, and nearly all from D3's pairwise term."], "layers_from_the_bottom": [{"layer": "CuInP₂Se₆", "structure": "of CuInP₂S₆'s type", "r²SCAN+rVV10": {"own_lattice_constant_A": 6.416, "strain_percent": 3.01, "size_of_its_own_step_V": 0.375}}, {"layer": "BN", "structure": "a flat honeycomb", "r²SCAN+rVV10": {"own_lattice_constant_A": 2.498, "strain_percent": 0.0, "size_of_its_own_step_V": 0.0}}], "polarities": {"its dipole towards the semiconductor, which lies on its side with the Cu": {"rev-vdW-DF2's_rough_energy_in_each_registry_meV_per_A2": [0.0, 0.01, 0.29, 0.3, 0.56, 0.56], "binding_energy_meV_per_A2": {"r²SCAN+rVV10": 15.33}, "spacing_A": {"r²SCAN+rVV10": 3.46, "rev-vdW-DF2": 3.44, "optB86b-vdW": 3.43}, "potential's_step_V": {"r²SCAN+rVV10": 0.528, "rev-vdW-DF2": 0.492, "optB86b-vdW": 0.499, "HSE06-D3(BJ)": 0.535}, "electrons_moved_up_to_the_semiconductor_1e12_per_cm2": {"r²SCAN+rVV10": [-5.71]}, "gap_eV": {"r²SCAN+rVV10": 1.166, "rev-vdW-DF2": 0.766, "rev-vdW-DF2 with spin–orbit coupling": 0.721, "optB86b-vdW": 0.778, "HSE06": 1.767}, "valence_and_conduction_edges_against_the_vacuum_above_eV": {"r²SCAN+rVV10": [-5.67, -4.504], "rev-vdW-DF2": [-5.623, -4.856], "rev-vdW-DF2 with spin–orbit coupling": [-5.57, -4.848], "optB86b-vdW": [-5.582, -4.804], "HSE06": [-6.047, -4.28]}, "their_places_in_the_common_cell's_folded_zone": {"r²SCAN+rVV10": ["K, with 100% and 0% on the layers from the bottom", "Γ, with 99% and 1% on the layers from the bottom"], "rev-vdW-DF2 with spin–orbit coupling": ["Γ, with 100% and 0% on the layers from the bottom", "Γ, with 99% and 1% on the layers from the bottom"], "HSE06": ["K, with 100% and 0% on the layers from the bottom", "Γ, with 100% and 0% on the layers from the bottom"]}, "alignment": {"r²SCAN+rVV10": "straddling, with the valence edge on the polar layer and the conduction edge on the polar layer", "rev-vdW-DF2": "straddling, with the valence edge on the polar layer and the conduction edge on the polar layer", "rev-vdW-DF2 with spin–orbit coupling": "straddling, with the valence edge on the polar layer and the conduction edge on the polar layer", "optB86b-vdW": "straddling, with the valence edge on the polar layer and the conduction edge on the polar layer", "HSE06": "straddling, with the valence edge on the polar layer and the conduction edge on the polar layer"}, "semiconductor's_valence_and_conduction_edges_over_the_polar_layer's_eV": {"r²SCAN+rVV10": [-0.394, 3.73], "rev-vdW-DF2": [-0.382, null], "rev-vdW-DF2 with spin–orbit coupling": [-0.432, null], "optB86b-vdW": [-0.388, null], "HSE06": [-0.539, 3.717]}, "semiconductor's_edges_against_the_vacuum_below_the_polar_layer_eV": {"r²SCAN+rVV10": [-6.592, -1.301], "rev-vdW-DF2": [-6.497, null], "rev-vdW-DF2 with spin–orbit coupling": [-6.492, null], "optB86b-vdW": [-6.47, null], "HSE06": [-7.121, -1.098]}}, "its dipole away from the semiconductor, which lies on its side without the Cu": {"rev-vdW-DF2's_rough_energy_in_each_registry_meV_per_A2": [0.0, 0.05, 0.42, 0.46, 0.46, 0.47], "binding_energy_meV_per_A2": {"r²SCAN+rVV10": 14.25}, "spacing_A": {"r²SCAN+rVV10": 3.47, "rev-vdW-DF2": 3.45, "optB86b-vdW": 3.44}, "potential's_step_V": {"r²SCAN+rVV10": -0.239, "rev-vdW-DF2": -0.146, "optB86b-vdW": -0.142, "HSE06-D3(BJ)": -0.231}, "electrons_moved_up_to_the_semiconductor_1e12_per_cm2": {"r²SCAN+rVV10": [-5.16]}, "gap_eV": {"r²SCAN+rVV10": 1.141, "rev-vdW-DF2": 0.736, "rev-vdW-DF2 with spin–orbit coupling": 0.693, "optB86b-vdW": 0.748, "HSE06": 1.752}, "valence_and_conduction_edges_against_the_vacuum_above_eV": {"r²SCAN+rVV10": [-6.032, -4.891], "rev-vdW-DF2": [-5.92, -5.184], "rev-vdW-DF2 with spin–orbit coupling": [-5.867, -5.174], "optB86b-vdW": [-5.881, -5.133], "HSE06": [-6.424, -4.673]}, "their_places_in_the_common_cell's_folded_zone": {"r²SCAN+rVV10": ["K, with 100% and 0% on the layers from the bottom", "Γ, with 100% and 0% on the layers from the bottom"], "rev-vdW-DF2 with spin–orbit coupling": ["Γ, with 100% and 0% on the layers from the bottom", "Γ, with 100% and 0% on the layers from the bottom"], "HSE06": ["K, with 100% and 0% on the layers from the bottom", "Γ, with 100% and 0% on the layers from the bottom"]}, "alignment": {"r²SCAN+rVV10": "straddling, with the valence edge on the polar layer and the conduction edge on the polar layer", "rev-vdW-DF2": "straddling, with the valence edge on the polar layer and the conduction edge on the polar layer", "rev-vdW-DF2 with spin–orbit coupling": "straddling, with the valence edge on the polar layer and the conduction edge on the polar layer", "optB86b-vdW": "straddling, with the valence edge on the polar layer and the conduction edge on the polar layer", "HSE06": "straddling, with the valence edge on the polar layer and the conduction edge on the polar layer"}, "semiconductor's_valence_and_conduction_edges_over_the_polar_layer's_eV": {"r²SCAN+rVV10": [-0.041, null], "rev-vdW-DF2": [-0.102, null], "rev-vdW-DF2 with spin–orbit coupling": [-0.155, null], "optB86b-vdW": [-0.11, 3.843], "HSE06": [-0.179, 4.174]}, "semiconductor's_edges_against_the_vacuum_below_the_polar_layer_eV": {"r²SCAN+rVV10": [-5.834, null], "rev-vdW-DF2": [-5.876, null], "rev-vdW-DF2 with spin–orbit coupling": [-5.877, null], "optB86b-vdW": [-5.848, -1.147], "HSE06": [-6.373, -0.267]}}}, "changes_as_the_dipole_turns_towards_the_semiconductor": {"energy_meV_per_A2": {"r²SCAN+rVV10": -1.08, "rev-vdW-DF2": -0.89, "optB86b-vdW": -0.96, "HSE06-D3(BJ)": -2.02}, "methods_agree_on_the_lower_polarity": "yes", "potential's_step_V": {"r²SCAN+rVV10": 0.767, "rev-vdW-DF2": 0.637, "optB86b-vdW": 0.64, "HSE06-D3(BJ)": 0.766}, "mean_electrostatic_potential_at_the_semiconductor's_atoms_over_the_polar_layer's_V": {"r²SCAN+rVV10": 0.396, "rev-vdW-DF2": 0.326, "rev-vdW-DF2 with spin–orbit coupling": 0.325, "optB86b-vdW": 0.328, "HSE06": 0.392}, "semiconductor's_valence_edge_over_the_polar_layer's_eV": {"r²SCAN+rVV10": -0.354, "rev-vdW-DF2": -0.281, "rev-vdW-DF2 with spin–orbit coupling": -0.278, "optB86b-vdW": -0.279, "HSE06": -0.36, "methods_agree_on_the_sign": "yes"}, "semiconductor's_conduction_edge_over_the_polar_layer's_eV": {"HSE06": -0.457}}, "r²SCAN+rVV10_structure_with_the_dipole_towards_the_semiconductor": {"cell_A": [[5.7234, -3.3044, 0.0], [5.7234, 3.3044, 0.0], [0.0, 0.0, 21.0]], "fractional_positions": {"Cu": "0.0000 0.0000 0.4841", "In": "0.3333 0.3333 0.4057", "P": "0.6667 0.6667 0.4691; 0.6667 0.6667 0.3623", "Se": "0.6443 0.0016 0.5002; 0.3430 0.9814 0.3349; 0.3541 0.6443 0.5002; 0.6756 0.3430 0.3349; 0.0016 0.3541 0.5002; 0.9814 0.6756 0.3349", "N": "0.4286 0.8571 0.6646; 0.5714 0.1430 0.6659; 0.7142 0.4286 0.6646; 0.8571 0.7142 0.6646; 0.0000 0.0000 0.6639; 0.1430 0.2856 0.6659; 0.2856 0.5714 0.6659", "B": "0.6191 0.9048 0.6649; 0.7617 0.1906 0.6647; 0.9048 0.4761 0.6649; 0.0477 0.7617 0.6647; 0.1906 0.0477 0.6647; 0.3333 0.3333 0.6659; 0.4761 0.6191 0.6649"}}, "run_times": ["r²SCAN+rVV10 relaxation in VASP, 2 runs (2 atoms): 38 to 69 s each on 8 vCPUs (AMD EPYC).", "r²SCAN+rVV10 relaxation in VASP, 3 runs (10 atoms): 972 to 1,895 s each on 16 vCPUs (AMD EPYC).", "rev-vdW-DF2 relaxation in VASP (2 atoms): 56 s on 8 vCPUs (AMD EPYC).", "rev-vdW-DF2 relaxation in VASP, 2 runs (10 atoms): 756 to 935 s each on 16 vCPUs (AMD EPYC).", "rev-vdW-DF2 relaxation in VASP, 14 runs (24 atoms): 254 to 779 s each on 32 vCPUs (AMD EPYC, Intel Xeon).", "r²SCAN+rVV10 relaxation in VASP, 2 runs (24 atoms): 684 to 1,197 s each on 32 vCPUs (AMD EPYC, Intel Xeon).", "r²SCAN+rVV10 single point and bands in VASP, 2 runs (24 atoms): 630 to 632 s each on 32 vCPUs (AMD EPYC).", "r²SCAN+rVV10 single points in VASP (14 atoms): 425 s on 16 vCPUs (AMD EPYC).", "rev-vdW-DF2 single point and bands in VASP, 2 runs (24 atoms): 414 to 440 s each on 32 vCPUs (AMD EPYC, Intel Xeon).", "rev-vdW-DF2 single point and bands with spin–orbit coupling in VASP, 2 runs (24 atoms): 1,861 to 2,796 s each on 32 vCPUs (AMD EPYC).", "rev-vdW-DF2 single points in VASP (14 atoms): 207 s on 16 vCPUs (AMD EPYC).", "optB86b-vdW relaxation in VASP (2 atoms): 58 s on 8 vCPUs (AMD EPYC).", "optB86b-vdW relaxation in VASP, 2 runs (10 atoms): 804 to 956 s each on 16 vCPUs (AMD EPYC).", "optB86b-vdW relaxation in VASP, 2 runs (24 atoms): 376 to 755 s each on 32 vCPUs (AMD EPYC).", "optB86b-vdW single point and bands in VASP, 2 runs (24 atoms): 384 to 627 s each on 32 vCPUs (AMD EPYC).", "optB86b-vdW single points in VASP (14 atoms): 223 s on 16 vCPUs (AMD EPYC).", "r²SCAN+rVV10 single points with spin in VASP, 2 runs (24 atoms): 630 to 789 s each on 32 vCPUs (AMD EPYC).", "r²SCAN+rVV10 single points of the layers, together and alone, in VASP, 2 runs (24 atoms): 480 to 559 s each on 32 vCPUs (AMD EPYC).", "HSE06-D3(BJ) single point in VASP, 2 runs (24 atoms): 466 to 470 s each on 32 vCPUs (AMD EPYC)."]}